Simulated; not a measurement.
{"property": "how strain changes a point defect's energies", "host": "4H-SiC", "formula": "SiC", "defect": "Be on a site of Si paired with an interstitial F", "symbol": "Be_Si–F_i", "method": "Plane-wave PAW DFT, in a supercell of 400 sites with one k-point at Γ, Gaussian smearing of 0.01 eV and no symmetry, at 0 K and without vibrations, dispersion or spin–orbit coupling. Each charge starts from its own lowest site, structure and spin, which a search of many sites, rebonded shapes and random moves had found in r²SCAN and HSE06, without strain and with an older build. HSE06 relaxed the atoms to 0.005 eV/Å without strain, and to 0.01 at each strain of the series. DD-r²SCAN and r²SCAN each moved the atoms again, without strain. Each method has its own lattice and elastic constants, and its cutoff's middle is 510 eV in HSE06, 570 eV in DD-r²SCAN and 570 eV in r²SCAN. DD-r²SCAN is a dielectric-dependent global hybrid on r²SCAN, whose 15.1% of exact exchange is the inverse of r²SCAN's optical permittivity. G₀W₀ gives only the slope of the host's gap, on r²SCAN's orbitals and lattice and among 6×6×2 k-points. Each relaxed cell was searched for lower electronic states, with an open shell's net spin held. A strained one starts from the unstrained structure and magnetic order, so another form may come lower under strain. Dipoles come from the stress less the perfect supercell's, averaged over the defect's own symmetry. Charged formation energies have Kumagai and Oba's correction, with r²SCAN's static permittivity and its slope in the strain. Their dipoles take the band edge's own slope, in place of the program's estimated offset.", "known_error": "Against measurements, and as a share of their mean size, HSE06 missed the volumes of 12 dopants in Si, Ge, GaAs and diamond by 20% on average, the pressure shifts of 16 levels in Si, Ge, GaAs and InP by 19%, and the traceless dipoles of 6 defects in Si and diamond by 26%, with every clear sign right. Most of those levels' shifts are largely the band's own. No other host was checked, and so no oxide or nitride.", "definitions": "Strain and stress are positive in tension. The conventional cell's a lies along x and its b in the plane of x and y, and tensors are listed as xx, yy, zz, yz, xz and xy. The elastic dipole is minus the formation energy's slope in the strain, with the atoms' chemical potentials fixed. The relaxation volume is that energy's slope in the pressure, where 1 Å³ is 6.24 meV/GPa. It's the crystal's change of volume at a fixed number of sites. An atom's listed neighbours are only its nearest, and may leave out bonds that are over about a tenth longer. A charged defect's values depend on where its electrons go, and have the Fermi level tied to the valence band's top unless they name the conduction band. Where a strain splits either edge, dipoles and slopes take its mean, while the series takes the highest valence state and the lowest conduction one. Under biaxial strain the crystal is a film on the named plane with a free face, and under uniaxial stress a bar along the named direction with free sides, both by linear elasticity. Slopes are for the printed orientation under each equivalent plane or direction. The series takes at each sign the one that lowers the energy most, as if the defect could turn. Each charge is oriented and turned by itself, so the difference of two charges' printed slopes needn't be a level's. The values hold only for the printed form and its copies under the host's symmetry. Any form on an unlike site or along an unlike bond (basal instead of along c, or the reverse) wasn't strained, though it can lie close in energy and have slopes of the other sign.", "notes": ["At the charge -3: In the search this pair lay above its separated parts at every Fermi level, so it isn't bound, and would last only while they can't move.", "By the search it can also take the charge +1, at which it wasn't strained.", "At a uniaxial strain of +1% in HSE06, the charge -1 may have changed its form, as an atom moved 0.36 Å."], "host_crystal": {"space_group": "P6_3mc", "a_b_c_Å": {"HSE06": [3.073, 3.073, 10.056], "DD-r²SCAN": [3.069, 3.069, 10.048], "r²SCAN": [3.078, 3.078, 10.077]}, "volume_per_atom_Å3": {"HSE06": 10.28, "DD-r²SCAN": 10.25, "r²SCAN": 10.33}, "bulk_modulus_GPa": {"HSE06": 232, "DD-r²SCAN": 235, "r²SCAN": 227}, "elastic_constants_in_HSE06_GPa": {"C11": 528, "C12": 115, "C13": 57, "C33": 577, "C44": 171, "C66": 207}, "band_gap_eV": {"HSE06": 3.15, "DD-r²SCAN": 3.51, "r²SCAN": 2.61}, "gap_under_pressure_meV_per_GPa": {"HSE06": 2.3, "DD-r²SCAN": 3.0, "r²SCAN": 2.3, "G₀W₀": 4.4}, "dipole_to_add_per_unit_charge_for_the_conduction_band_in_HSE06_eV": [-2.6, -2.6, 6.8, 0.0, 0.0, 0.0]}, "states": [{"charge": 0, "net_spin_μB": 1, "structure_in_HSE06": {"point_group_within_0.04_Å": "m", "in_words": "One Be has 1 F at 1.52 Å and 2 C at 1.70 Å, and lies 0.59 Å from a site of Si, which in the perfect crystal has 4 neighbours at a mean 1.89 Å. One F lies between the sites, with 1 C at 1.48 Å and 1 Be at 1.52 Å. The host's other largest moves are C by 0.36 Å and C by 0.32 Å. The largest moments, in μB, are 0.52 on C.", "nearest_atoms_Å": ["Be 0.00 0.41 -0.64", "F 0.00 -0.41 0.64", "C 0.00 0.00 2.06", "C -1.59 0.97 -0.91", "C 1.59 0.97 -0.91", "C 0.00 -2.02 -0.98"]}, "Bader_charges_and_volumes_in_HSE06": "Be +1.69 e and 1.7 Å³; F -0.79 e and 9.1 Å³; the perfect host's C -2.87 e and 16.3 Å³; the perfect host's Si +2.87 e and 4.3 Å³", "elastic_dipole_eV": {"HSE06": [5.2, 11.0, 22.0, -2.7, 0.0, 0.0], "DD-r²SCAN": [5.2, 11.6, 22.1, -2.7, 0.0, 0.0], "r²SCAN": [5.0, 11.0, 21.9, -2.6, 0.0, 0.0]}, "relaxation_volume_Å3": {"HSE06": 8.8, "DD-r²SCAN": 8.9, "r²SCAN": 9.0}, "slopes_of_the_formation_energy": {"meV_per_%_of_biaxial_strain": {"(0 0 1)": {"HSE06": -119, "DD-r²SCAN": -128, "r²SCAN": -122}}, "meV_per_%_of_strain_under_uniaxial_stress": {"[1 0 0]": {"HSE06": -12, "DD-r²SCAN": -13, "r²SCAN": -13}, "[1 1 0], [0 1 0]": {"HSE06": -64, "DD-r²SCAN": -70, "r²SCAN": -67}}}}, {"charge": -1, "net_spin_μB": 0, "structure_in_HSE06": {"point_group_within_0.1_Å": "m", "in_words": "One Be has 1 F at 1.54 Å and 3 C at 1.81 to 1.87 Å, and lies 0.54 Å from a site of Si, which in the perfect crystal has 4 neighbours at a mean 1.89 Å. One F lies between the sites, with 1 C at 1.42 Å and 1 Be at 1.54 Å. The host's other largest moves are C by 0.44 Å.", "nearest_atoms_Å": ["Be 0.00 0.18 -0.75", "F 0.00 -0.18 0.75", "C 0.00 0.19 2.12", "C -1.56 1.09 -0.92", "C 1.56 1.09 -0.92", "C 0.00 -1.67 -1.00"]}, "Bader_charges_and_volumes_in_HSE06": "Be +1.67 e and 1.7 Å³; F -0.80 e and 8.9 Å³", "elastic_dipole_eV": {"HSE06": [1.1, 3.6, 30.1, 0.4, 0.0, 0.0], "DD-r²SCAN": [1.2, 3.7, 30.7, 0.5, 0.0, 0.0], "r²SCAN": [0.9, 3.6, 30.0, 0.4, 0.0, 0.0]}, "relaxation_volume_Å3": {"HSE06": 8.1, "DD-r²SCAN": 8.2, "r²SCAN": 8.2}, "relaxation_volume_with_the_Fermi_level_at_the_conduction_band_Å3": {"HSE06": 7.7, "DD-r²SCAN": 7.7, "r²SCAN": 7.8}, "slopes_of_the_formation_energy": {"meV_per_%_of_biaxial_strain": {"(0 0 1)": {"HSE06": 13, "DD-r²SCAN": 7, "r²SCAN": 9}}, "meV_per_%_of_strain_under_uniaxial_stress": {"[1 0 0]": {"HSE06": 20, "DD-r²SCAN": 18, "r²SCAN": 19}, "[1 1 0], [0 1 0]": {"HSE06": -2, "DD-r²SCAN": -5, "r²SCAN": -5}}}}, {"charge": -3, "net_spin_μB": 0, "structure_in_HSE06": {"point_group_within_0.1_Å": "m", "in_words": "One Be has 4 C at 1.90 to 1.94 Å, and lies on a site of Si, which in the perfect crystal has 4 neighbours at a mean 1.88 Å. One F lies between the sites, with 3 Si at 1.83 to 1.85 Å.", "nearest_atoms_Å": ["Be -0.78 0.45 0.95", "F 0.78 -0.45 -0.95", "Si 2.27 -1.31 -1.57", "Si 0.76 1.31 -1.53", "Si -0.75 -1.31 -1.53", "C -0.77 0.44 2.85", "C -2.33 1.34 0.30", "C 0.80 1.42 0.35", "C -0.83 -1.40 0.35"]}, "Bader_charges_and_volumes_in_HSE06": "Be +1.65 e and 2.0 Å³; F -1.00 e and 7.4 Å³", "elastic_dipole_eV": {"HSE06": [8.7, 10.0, 20.9, -0.1, 0.1, 1.1], "DD-r²SCAN": [9.2, 10.6, 21.5, -0.1, 0.2, 1.1], "r²SCAN": [8.6, 9.9, 20.9, -0.1, 0.2, 1.1]}, "relaxation_volume_Å3": {"HSE06": 9.1, "DD-r²SCAN": 9.4, "r²SCAN": 9.3}, "relaxation_volume_with_the_Fermi_level_at_the_conduction_band_Å3": {"HSE06": 8.1, "DD-r²SCAN": 8.0, "r²SCAN": 8.2}, "slopes_of_the_formation_energy": {"meV_per_%_of_biaxial_strain": {"(0 0 1)": {"HSE06": -145, "DD-r²SCAN": -159, "r²SCAN": -148}}, "meV_per_%_of_strain_under_uniaxial_stress": {"[1 0 0], [0 1 0]": {"HSE06": -50, "DD-r²SCAN": -55, "r²SCAN": -51}, "[1 1 0]": {"HSE06": -73, "DD-r²SCAN": -79, "r²SCAN": -75}}}}], "levels": [{"transition": "(0/-1)", "above_the_valence_band_eV": {"HSE06": 1.06, "DD-r²SCAN": 1.28, "r²SCAN": 0.77}, "growth_of_its_distance_from_the_valence_band_meV_per_GPa": {"HSE06": -5, "DD-r²SCAN": -4, "r²SCAN": -5}, "growth_of_its_distance_from_the_conduction_band_meV_per_GPa": {"HSE06": 7, "DD-r²SCAN": 7, "r²SCAN": 7}}, {"transition": "(-1/-3)", "notes": ["These charges' lowest forms are different centres, on unlike sites. So this level and its shifts hold only if the defect can move from one to the other."], "above_the_valence_band_eV": {"HSE06": 2.8, "DD-r²SCAN": 2.89, "r²SCAN": 2.33}, "growth_of_its_distance_from_the_valence_band_meV_per_GPa": {"HSE06": 3, "DD-r²SCAN": 4, "r²SCAN": 4}, "growth_of_its_distance_from_the_conduction_band_meV_per_GPa": {"HSE06": -1, "DD-r²SCAN": -1, "r²SCAN": -1}}], "agreement_of_the_methods": "Each of the defect's volumes and slopes has 3 methods. Of the 15 that aren't close to zero, they agree on every sign, and their range is a median 7% of the largest size. They agree on the order of the charges' volumes.", "series_in_HSE06": {"hydrostatic_pressure": {"volume_change_%": [-1.5, 0.0, 1.5], "pressure_GPa": [3.6, 0.0, -3.38], "band_gap_eV": [3.153, 3.146, 3.138], "charge_0": {"change_in_formation_energy_meV": [192, 0, -191], "mean_distance_from_Be_to_its_1_nearest_F_Å": [1.515, 1.519, 1.523], "mean_distance_from_F_to_its_1_nearest_C_Å": [1.471, 1.476, 1.481]}, "charge_-1": {"change_in_formation_energy_meV": [176, 0, -175], "mean_distance_from_Be_to_its_1_nearest_F_Å": [1.536, 1.54, 1.544], "mean_distance_from_F_to_its_1_nearest_C_Å": [1.421, 1.424, 1.427]}, "charge_-3": {"change_in_formation_energy_meV": [196, 0, -199], "mean_distance_from_Be_to_its_4_nearest_C_Å": [1.909, 1.923, 1.937], "mean_distance_from_F_to_its_3_nearest_Si_Å": [1.835, 1.842, 1.849]}, "(0/-1)_above_the_valence_band_eV": [1.039, 1.055, 1.072], "(-1/-3)_between_different_centres_above_the_valence_band_eV": [2.812, 2.802, 2.789]}, "biaxial_strain_on_(0 0 1)": {"strain_%": [-2.0, -1.0, 0.0, 1.0, 2.0], "stress_GPa": [-13.7, -6.58, 0.0, 6.06, 11.62], "volume_change_per_unit_strain": 1.8, "band_gap_eV": [2.986, 3.073, 3.146, 3.145, 3.042], "rise_of_the_valence_top_beyond_its_mean_slope_meV": [13, 3, 0, 64, 161], "charge_0": {"change_in_formation_energy_meV": [170, 102, 0, -134, -294], "mean_distance_from_Be_to_its_1_nearest_F_Å": [1.519, 1.518, 1.519, 1.521, 1.523], "mean_distance_from_F_to_its_1_nearest_C_Å": [1.458, 1.467, 1.476, 1.485, 1.492]}, "charge_-1": {"change_in_formation_energy_meV": [-67, -23, 0, -57, -160], "mean_distance_from_Be_to_its_1_nearest_F_Å": [1.545, 1.542, 1.54, 1.538, 1.535], "mean_distance_from_F_to_its_1_nearest_C_Å": [1.419, 1.422, 1.424, 1.427, 1.43]}, "charge_-3": {"change_in_formation_energy_meV": [231, 130, 0, -340, -789], "mean_distance_from_Be_to_its_4_nearest_C_Å": [1.888, 1.906, 1.923, 1.941, 1.959], "mean_distance_from_F_to_its_3_nearest_Si_Å": [1.819, 1.831, 1.842, 1.853, 1.865]}, "(0/-1)_above_the_valence_band_eV": [0.819, 0.93, 1.055, 1.132, 1.188], "(-1/-3)_between_different_centres_above_the_valence_band_eV": [2.95, 2.878, 2.802, 2.66, 2.487]}, "uniaxial_stress_along_[1 0 0]_unless_another_is_named": {"strain_%": [-1.0, 0.0, 1.0], "stress_GPa": [-5.12, 0.0, 4.87], "volume_change_per_unit_strain": 0.71, "band_gap_eV": [3.04, 3.146, 3.069], "rise_of_the_valence_top_beyond_its_mean_slope_meV": [55, 0, 50], "charge_0": {"direction": ["[1 0 0]", null, "[1 1 0]"], "change_in_formation_energy_meV": [10, 0, -73], "mean_distance_from_Be_to_its_1_nearest_F_Å": [1.52, 1.519, 1.521], "mean_distance_from_F_to_its_1_nearest_C_Å": [1.476, 1.476, 1.481]}, "charge_-1": {"direction": ["[1 0 0]", null, "[1 1 0]"], "change_in_formation_energy_meV": [-78, 0, -61], "mean_distance_from_Be_to_its_1_nearest_F_Å": [1.542, 1.54, 1.542], "mean_distance_from_F_to_its_1_nearest_C_Å": [1.424, 1.424, 1.427]}, "charge_-3": {"direction": ["[1 0 0]", null, "[1 1 0]"], "change_in_formation_energy_meV": [-117, 0, -226], "mean_distance_from_Be_to_its_4_nearest_C_Å": [1.917, 1.923, 1.931], "mean_distance_from_F_to_its_3_nearest_Si_Å": [1.838, 1.842, 1.847]}, "(0/-1)_above_the_valence_band_eV": [0.967, 1.055, 1.068], "(-1/-3)_between_different_centres_above_the_valence_band_eV": [2.782, 2.802, 2.719]}}, "run_times": ["HSE06 relaxation and search for lower states of the perfect supercell, in the DFT code (400 atoms): 40 s on one H200.", "HSE06 relaxation and search for lower states, in the DFT code, 3 runs (401 atoms): 45 to 72 s each on one H100.", "HSE06 relaxations and searches for lower states under strain of the perfect supercell, in the DFT code, 2 runs (400 atoms): 72 to 78 s each on one H200.", "HSE06 relaxations and searches for lower states under strain of the perfect supercell, in the DFT code, 2 runs (400 atoms): 73 to 140 s each on one H100.", "HSE06 relaxations and searches for lower states under strain, in the DFT code, 3 runs (401 atoms): 278 to 297 s each on one H100.", "DD-r²SCAN relaxation and search for lower states of the perfect supercell, in the DFT code (400 atoms): 55 s on one H200.", "DD-r²SCAN relaxation and search for lower states, in the DFT code, 3 runs (401 atoms): 55 to 63 s each on one H100.", "r²SCAN relaxation and search for lower states of the perfect supercell, in the DFT code (400 atoms): 135 s on 16 vCPUs (AMD EPYC).", "r²SCAN relaxation and search for lower states, in the DFT code, 3 runs (401 atoms): 260 to 428 s each on 16 vCPUs (AMD EPYC 9755, Intel Xeon 6975P-C)."]}